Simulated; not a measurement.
{"property": "ideal hydrostatic tensile strength", "host": "LiTaO3", "host_structure": "LiNbO3-type", "load": "hydrostatic tension", "series": ["Ideal strengths of LiNbO3-type LiTaO3", "The ideal strength of crystals in hydrostatic tension"], "definition": "The crystal is expanded, with its atoms relaxed and its shape set so that the stress is the same in every direction. The strain is the mean linear one. The x axis is along [2 -1 -1 0]. The ideal strength is the first peak of the true stress against the engineering strain, along a path that keeps the cell's periodicity and the symmetry that the load leaves. It is an upper bound for a crystal with no defects, and real ones usually fail far below it.", "method": "r²SCAN, PBEsol and RPBE each relaxed the crystal and followed its own path, in VASP 6.6.1 (a patched build), in a cell of 10 atoms with 200 k-points and Gaussian smearing of 0.07 eV. All values are from plane waves to 600 eV and the PAW datasets Li_sv_GW, Ta_sv_GW and O_GW_new. Stresses were corrected for the basis's Pulay stress. An optimiser of ours relaxed whatever the load's symmetry leaves free, until what was left should change the stress by about 1% or 0.02 GPa, though a point, even the peak, can be some 6% high where the crystal is about to give way. The highest point was then nudged, within that symmetry, and relaxed again more tightly. A fall of under 2% or 0.03 GPa isn't counted as a peak. The peak is the highest calculated point, so its strain can be off by half a step, and its stress can be about 2% low. HSE06 is a single point at r²SCAN's peak, on 27 k-points. Its stress is the slope of its energy along that path, with r²SCAN's change to the finer mesh added, so it only estimates its own peak. The runs had no spin. r²SCAN's path was tested near its highest stress, and further back if it was unstable there. The test took the phonons by finite displacements (Phonopy), at the 2 wavevectors of a supercell of 20 atoms with 32 k-points, and long waves in every direction from the elastic constants under that stress. It misses instabilities at other wavevectors, and any that has healed by that strain. Wavevectors are in the conventional cell's reciprocal vectors. Gaps are those on the k-mesh. There is no spin–orbit coupling, zero-point motion or temperature.", "known_errors": "Values of this sort haven't been checked against measurements. In a sample of cases, a finer k-mesh with less smearing moved most peaks by under 1%, but several metals' by up to 7%. Where a curve pauses, the mesh can also decide whether that pause counts as the first peak, and so change the value severalfold. Single points in a second code, our DFT code, on the same structures gave most peak stresses within 2%, and all over 1 GPa within 6%. Where PBEsol's peak was estimated in the same way as HSE06's, as a test, it missed that functional's own by 1% at the median, but by over 10% in a few cases.", "peak_stress_GPa": {"r2SCAN": 10.6, "PBEsol": 9.55, "RPBE": 6.63, "HSE06": 9.01}, "agreement": "The methods span 3.97 GPa, or 44% of their mean size.", "strain_at_the_peak_percent": {"r2SCAN": 5.4, "PBEsol": 5.0, "RPBE": 5.0}, "how_the_path_ends": {"r2SCAN and PBEsol": "The stress passes through a smooth peak.", "RPBE": "The stress passes through a smooth peak. It then rises again, to at least 7.87 GPa at a strain of 8.0%."}, "earlier_instability": "In r²SCAN no tested phonon or long wave is clearly unstable at a strain of 4.5%, where the stress is 98% of its highest.", "peak_stress_over_three_times_the_bulk_modulus_r2SCAN": 0.025, "unstrained_crystal": {"space_group": "R3c (161)", "conventional_cell_to_which_the_indices_refer": {"r2SCAN": {"a_ang": 5.136, "c_ang": 13.798, "gamma": 120.0}, "PBEsol": {"a_ang": 5.143, "c_ang": 13.776, "gamma": 120.0}, "RPBE": {"a_ang": 5.247, "c_ang": 14.043, "gamma": 120.0}}, "three_times_the_bulk_modulus_from_the_elastic_constants_r2SCAN_GPa": 416, "the_same_from_a_parabola_through_the_path's_first_three_points_r2SCAN_GPa": 402, "structure_r2SCAN": {"cell_ang": [[2.568, 1.483, 4.599], [-2.568, 1.483, 4.599], [0.0, -2.965, 4.599]], "atoms_ang": ["Li 0.000 0.000 3.855", "Li 0.000 0.000 10.754", "Ta 0.000 0.000 -0.057", "Ta 0.000 0.000 6.842", "O -0.642 -1.436 5.500", "O 1.565 0.162 5.500", "O -0.922 1.274 5.500", "O -1.646 -0.208 7.799", "O 0.642 1.529 7.799", "O 1.003 -1.321 7.799"]}}, "path_r2SCAN": {"columns": ["strain_percent", "stress_GPa", "energy_meV_per_atom", "volume_change_percent", "the_Li–O_bond_that_stretches_most_ang", "gap_eV"], "rows": ["0.0 | -0.01 | 0.0 | 0.0 | 2.034 | 4.34", "0.8 | 2.95 | 2.0 | 2.4 | 2.078 | 4.27", "2.0 | 6.41 | 13.2 | 6.1 | 2.155 | 4.18", "4.0 | 9.98 | 48.5 | 12.5 | 2.332 | 4.08", "4.5 | 10.4 | 59.4 | 14.1 | 2.387 | 4.07", "5.0 | 10.5 | 70.8 | 15.7 | 2.45 | 4.06", "5.4 | 10.6 | 79.5 | 17.0 | 2.499 | 4.05", "6.0 | 10.5 | 93.9 | 19.1 | 2.587 | 4.02", "8.0 | 10.2 | 140.2 | 25.9 | 2.962 | 3.7"]}, "tests_of_stability_r2SCAN": {"columns": ["strain_percent", "lowest_phonon", "stiffness_of_the_softest_long_wave_GPa"], "rows": ["4.5 | 2.34 THz at q = (0, 0, 1.5) | 4.6"]}, "path_PBEsol_strain_percent_and_stress_GPa": "0.0 0.02; 0.8 2.89; 2.0 6.35; 4.0 9.32; 5.0 9.55; 6.0 9.37; 7.0 9.04; 8.0 10.0", "path_RPBE_strain_percent_and_stress_GPa": "0.0 -0.03; 0.8 2.33; 2.0 4.89; 4.0 6.59; 5.0 6.63; 6.0 6.5; 8.0 7.87", "at_the_highest_stress_r2SCAN": {"space_group": "R3c (161)", "stresses_xx_yy_zz_yz_xz_xy_GPa_tension_positive": [10.6, 10.6, 10.6, 0.0, 0.0, 0.0], "bonds_in_the_cell_with_their_lengths_unstrained_and_here_ang": ["6 Li–O: 2.03 to 2.50", "6 Ta–O: 2.07 to 2.15", "6 Ta–O: 1.92 to 1.91", "6 Li–O: 2.28 to 2.15"], "structure": {"cell_ang": [[2.731, 1.577, 4.756], [-2.731, 1.577, 4.756], [0.0, -3.154, 4.756]], "atoms_ang": ["Li 0.000 0.000 4.172", "Li 0.000 0.000 11.306", "Ta 0.000 0.000 -0.057", "Ta 0.000 0.000 7.077", "O -0.410 -1.537 5.624", "O 1.536 0.413 5.624", "O -1.126 1.124 5.624", "O -1.605 -0.453 8.002", "O 0.410 1.617 8.002", "O 1.195 -1.164 8.002"]}}, "gaps_there_on_HSE06's_mesh_eV": {"HSE06": 5.05, "r2SCAN": 4.05}, "run_times": ["r²SCAN relaxation of the crystal, in VASP (10 atoms): 512 s on 32 vCPUs (AMD EPYC).", "r²SCAN relaxations along the path, in VASP, 2 runs (10 atoms): 594 to 1,392 s each on 32 vCPUs (AMD EPYC).", "HSE06 single point at the peak, in VASP (10 atoms): 399 s on 32 vCPUs (Intel Xeon).", "r²SCAN single point at the peak, in VASP (10 atoms): 34 s on 32 vCPUs (AMD EPYC).", "r²SCAN phonons and stiffness of the unstrained crystal, in VASP (20 atoms): 1,441 s on 32 vCPUs (AMD EPYC).", "r²SCAN phonons and stiffness of the strained crystal, in VASP (20 atoms): 1,836 s on 32 vCPUs (AMD EPYC).", "PBEsol relaxation of the crystal, in VASP (10 atoms): 180 s on 32 vCPUs (AMD EPYC).", "PBEsol relaxations along the path, in VASP (10 atoms): 667 s on 32 vCPUs (AMD EPYC).", "RPBE relaxation of the crystal, in VASP (10 atoms): 203 s on 32 vCPUs (AMD EPYC).", "RPBE relaxations along the path, in VASP (10 atoms): 749 s on 32 vCPUs (AMD EPYC)."]}